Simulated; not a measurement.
{"material": "P4₂/nmc HfO₂(100) on R-3c Fe₂O₃(01-12)", "family": "junctions of semiconductors and insulators", "design": {"substrate": "Fe2O3", "film": "HfO2 P4_2/nmc", "fit": 1}, "method": "One abrupt interface between two stoichiometric slabs in vacuum, at 0 K, with the film strained to the substrate. Indices are on the axes of each space group's standard setting. Each crystal was relaxed beforehand in r²SCAN+rVV10 in VASP. The learned potential PET-MAD ranked its faces and endings, and with D3 chose the arrangement, and but for magnetic metals and some other magnets set the film's thinning and inner displacements and each slab's far face, which DFT holds as they are. r²SCAN+rVV10 in our DFT code (PAW, 480 eV, dipole correction) relaxed up to 6 Å on each side of the interface, and the same atoms of each slab alone, for up to three pairs of endings. The values are those of the pair with the highest work of separation less the cost of its two cuts, which is the potential's less what the bare slabs gain in DFT. Band edges are those of the unstrained bulk crystals in HSE06, plus any spin–orbit shift from r²SCAN in VASP, lined up by the atoms' potentials in each slab's middle, and followed to the interface along any field there.", "check_against_measurements": {"summary": "The valence offsets were compared with published measurements on 103 pairs, whatever face was measured, and the conduction offsets on 40, many of them derived from measured gaps. They were 0.91 and 0.93 eV off (root mean square). Half of the valence offsets were within 0.38 eV, but 19 missed by over 1 eV, and the worst by 3.9 eV. Sorted afterwards, those with a face that is said to be made neutral by a partly filled plane, or with a warning of a field, did no better than predicting no change, and those with a gap of over 6 eV were about 1.2 eV off. The work and the dipole are unchecked. About a fifth of the library was added after this comparison: most of its magnets, ordered alloys and semimetals, every crystal of over 24 atoms, and those with Pr, Nd or a noble gas.", "properties": {"valence offset": {"bar": "missed, with a mean error in a change of 0.92 eV, against a bar of 0.35 and 1.76 for predicting no change", "least_change_taken_as_resolved": "0.95 eV"}, "conduction offset": {"bar": "missed, with a mean error in a change of 0.70 eV, against a bar of 0.35 and 1.42 for predicting no change", "least_change_taken_as_resolved": "0.95 eV"}}}, "known_limit": "Our DFT code often warns that a k-mesh, which is shifted off Γ, lacks the crystal's symmetry. For 107 bulk crystals with that warning, the HSE06 gaps were within 0.1 eV of VASP's. Its effect on the slabs is untested.", "warnings": ["HSE06 can miss a magnet's gap by over 1 eV. It makes those of iron(III)'s and chromium(III)'s oxides too wide, and those of manganese(II)'s compounds too narrow.", "Nothing tests how far the two crystals would react in time, or whether this interface could be grown. Other faces, endings or oxygen contents can give very different values."], "caution": "Some of these results are doubtful; see the notes after them.", "substrate": {"formula": "Fe2O3", "space_group": "R-3c", "lattice_lengths_A": [4.993, 4.993, 13.698], "face": "(01-12)", "cells_in_the_ending": 1, "outer_planes_before_relaxing": "O₂, Fe₂ at 0.4 Å, O₂ at 1.1 Å, Fe₂ at 1.9 Å", "on_the_relaxed_bare_face": "each element's outermost atom lies at a depth of 0.0 Å for O and 0.4 Å for Fe", "space_group_note": "The group is that without the spins. The cell was relaxed in a magnetic order of lower symmetry.", "hse06_gap_eV": 3.44, "r2scan_rvv10_gap_without_spin_orbit_coupling_eV": 1.54, "spin_orbit_coupling_included": false, "bare_ionisation_energy_eV": 6.96, "bare_electron_affinity_eV": 3.52}, "film": {"formula": "HfO2", "space_group": "P4_2/nmc", "lattice_lengths_A": [3.564, 3.564, 5.152], "face": "(100)", "cells_in_the_ending": 1, "outer_planes_before_relaxing": "HfO₂, HfO₂ at 1.8 Å", "on_the_relaxed_bare_face": "each element's outermost atom lies at a depth of 0.0 Å for O and 0.3 Å for Hf", "note": "The lattice lengths are the unstrained crystal's, and the bare levels the strained film's.", "hse06_gap_eV": 6.3, "r2scan_rvv10_gap_without_spin_orbit_coupling_eV": 5.16, "spin_orbit_coupling_included": true, "bare_ionisation_energy_eV": 6.85, "bare_electron_affinity_eV": 0.55}, "fit": "3 cells of HfO₂(100) on 2 of Fe₂O₃(01-12), with [001] along [2-1-10], in 53.9 Å² and 219 atoms; the film is strained by +1.0% and −3.1% in the plane and +0.2% along its normal", "values": {"valence_offset_eV": -0.75, "conduction_offset_eV": 2.11, "work_of_separation_J_per_m2": 1.97, "shortest_distance_across_A": 1.88, "interface_dipole_eV": -0.86, "alignment": "straddling (type I), with the lower conduction edge in Fe₂O₃ and the higher valence edge in Fe₂O₃"}, "standard_errors": {}, "definitions": {"valence_offset_eV": "The film's valence edge less the substrate's.", "conduction_offset_eV": "The film's conduction edge less the substrate's.", "work_of_separation_J_per_m2": "The energy to part the interface into two relaxed slabs, with the film still strained.", "shortest_distance_across_A": "The shortest distance between an atom of the substrate and one of the film.", "interface_dipole_eV": "How far joining raises the film's levels against the substrate's, from where a common vacuum level puts them."}, "search": ["the learned potential PET-MAD, with D3's dispersion, relaxed 32 placings, and has a work of separation of 2.17 J/m² for this one", "Fe₂O₃ ends, before relaxing and in one cell of its face, in O₂, Fe₂ at 0.4 Å, O₂ at 1.1 Å, Fe₂ at 1.9 Å", "HfO₂ ends, before relaxing and in one cell of its face, in HfO₂, HfO₂ at 1.8 Å", "the potential has no spin, and was given Ga in place of Fe"], "other_endings": [], "bonding": "shortest distance across 1.88 Å (O–Fe, the film's atom first); contacts within 1.17 times their covalent radii and 0.7 Å of both atoms' shortest: O–Fe 5.6 per nm² at 1.88–1.97 Å, Hf–O 7.4 per nm² at 2.08–2.41 Å, Hf–Fe 1.9 per nm² at 2.90 Å", "magnetism": ["bulk Fe₂O₃ is antiferromagnetic, with 3.9 µB on Fe, which came lowest from 10 collinear starts in VASP's r²SCAN before it was relaxed, by 102 meV for each magnetic atom; longer and non-collinear orders weren't tried, and the real crystal's may differ", "in our DFT code's spheres, which differ from VASP's, its magnetic atoms nearest the interface have 3.5 to 3.7 µB on Fe, against 3.5 µB on Fe at the bare face; inside the slab they have 3.7 µB on Fe", "Fe₂O₃'s cells are counted as magnetic ones, and its slab's moments needn't cancel", "with spins started as in the bulk, the joined cell has 0.0 µB, and its parts 0.0"], "moments_of_the_structures_atoms_bohr_magnetons": [0.17, -0.17, 3.57, -3.57, 0.0, -0.0, 3.7, -3.7, 0.07, -0.07, 0.01, -0.01, 3.65, -3.65, 0.0, -0.01, 3.69, -3.69, 0.0, -0.0, 0.0, -0.0, 3.69, -3.69, 0.0, 0.0, 3.69, -3.69, 0.0, 0.0, -0.0, 0.0, 3.69, -3.69, 0.0, -0.0, 3.69, -3.69, 0.0, 0.0, 0.0, -0.01, 3.69, -3.67, 0.0, -0.01, 3.69, -3.67, 0.0, -0.0, -0.02, 0.03, 3.72, -3.72, -0.05, 0.03, 3.67, -3.71, 0.11, -0.09, 0.17, -0.17, 3.57, -3.57, 0.0, -0.0, 3.7, -3.7, 0.07, -0.07, 0.01, -0.01, 3.65, -3.65, 0.0, -0.01, 3.69, -3.69, 0.0, -0.0, 0.0, -0.0, 3.69, -3.69, -0.0, 0.0, 3.69, -3.69, -0.0, -0.0, -0.0, -0.0, 3.69, -3.69, -0.0, -0.0, 3.69, -3.69, 0.0, -0.0, 0.01, 0.01, 3.68, -3.69, 0.0, 0.01, 3.59, -3.66, -0.01, -0.02, -0.0, -0.12, 3.66, -3.65, -0.04, -0.0, 3.72, -3.51, 0.1, -0.16, 0.0, -0.0, -0.0, 0.0, -0.0, -0.0, 0.0, -0.0, -0.0, 0.0, -0.0, -0.0, 0.0, -0.0, -0.0, 0.0, 0.0, -0.0, 0.0, -0.0, 0.0, -0.0, -0.0, 0.0, -0.0, -0.0, -0.0, -0.0, 0.0, -0.01, -0.0, -0.0, -0.17, 0.0, -0.0, -0.0, 0.0, -0.0, -0.0, 0.0, -0.0, -0.0, 0.0, -0.0, -0.0, 0.0, -0.0, -0.0, 0.0, 0.0, -0.0, 0.0, 0.0, 0.0, 0.0, 0.0, 0.0, 0.0, 0.0, 0.0, 0.0, 0.01, -0.0, 0.0, 0.18, -0.01, 0.0, -0.0, -0.0, 0.0, -0.0, -0.0, 0.0, -0.0, -0.0, 0.0, -0.0, -0.0, 0.0, -0.0, -0.0, 0.0, -0.0, -0.0, 0.0, 0.0, -0.0, 0.0, -0.0, 0.0, 0.0, 0.0, 0.0, 0.0, 0.0, -0.0, 0.0, 0.12, 0.01], "structure": {"cell_A": [[4.993, 0.0, 0.0], [0.0, 10.799, 0.0], [0.0, 0.0, 53.76]], "symbols": "O O Fe Fe O O Fe Fe O O O O Fe Fe O O Fe Fe O O O O Fe Fe O O Fe Fe O O O O Fe Fe O O Fe Fe O O O O Fe Fe O O Fe Fe O O O O Fe Fe O O Fe Fe O O O O Fe Fe O O Fe Fe O O O O Fe Fe O O Fe Fe O O O O Fe Fe O O Fe Fe O O O O Fe Fe O O Fe Fe O O O O Fe Fe O O Fe Fe O O O O Fe Fe O O Fe Fe O O Hf O O Hf O O Hf O O Hf O O Hf O O Hf O O Hf O O Hf O O Hf O O Hf O O Hf O O Hf O O Hf O O Hf O O Hf O O Hf O O Hf O O Hf O O Hf O O Hf O O Hf O O Hf O O Hf O O Hf O O Hf O O Hf O O Hf O O Hf O O Hf O O Hf O O Hf O O Hf O O Hf O O", "substrate_atoms": 120, "positions_from_the_learned_potential_A": [[0.75, 4.18, 6.74], [1.75, 1.48, 6.74], [2.33, 3.27, 7.17], [0.17, 0.57, 7.16], [4.03, 2.06, 7.71], [3.46, 4.76, 7.71], [4.95, 3.57, 8.52], [2.54, 0.88, 8.52], [1.71, 2.82, 8.96], [0.79, 0.13, 8.96], [3.27, 1.04, 10.3], [4.22, 3.74, 10.3], [0.0, 0.26, 10.67], [2.49, 2.96, 10.68], [1.53, 4.46, 11.4], [0.96, 1.76, 11.4], [2.5, 0.54, 12.17], [0.0, 3.24, 12.17], [4.23, 5.17, 12.52], [3.26, 2.47, 12.52], [0.77, 3.36, 13.93], [1.73, 0.66, 13.93], [2.5, 2.6, 14.28], [4.99, 5.3, 14.28], [4.03, 1.37, 15.06], [3.46, 4.07, 15.06], [0.0, 2.85, 15.83], [2.5, 0.15, 15.83], [1.73, 2.08, 16.18], [0.77, 4.78, 16.18], [3.26, 0.27, 17.59], [4.23, 2.97, 17.59], [4.99, 4.9, 17.94], [2.5, 2.2, 17.94], [1.53, 3.68, 18.71], [0.96, 0.98, 18.71], [2.5, 5.16, 19.48], [0.0, 2.46, 19.48], [4.23, 4.39, 19.84], [3.26, 1.69, 19.84], [0.77, 2.58, 21.24], [1.73, 5.28, 21.24], [2.5, 1.81, 21.6], [4.99, 4.51, 21.6], [4.01, 0.61, 22.35], [3.48, 3.29, 22.37], [0.01, 2.09, 23.11], [2.48, 4.77, 23.09], [1.74, 1.32, 23.49], [0.74, 4.0, 23.48], [3.22, 4.96, 24.87], [4.25, 2.21, 24.91], [4.91, 4.1, 25.23], [2.53, 1.43, 25.28], [1.51, 2.93, 26.09], [1.08, 0.22, 26.09], [2.4, 4.61, 26.78], [0.08, 1.79, 26.82], [4.1, 3.7, 27.05], [3.45, 0.72, 27.09], [0.75, 9.58, 6.74], [1.75, 6.88, 6.74], [2.33, 8.67, 7.17], [0.17, 5.97, 7.16], [4.03, 7.46, 7.71], [3.46, 10.16, 7.71], [4.95, 8.97, 8.52], [2.54, 6.28, 8.52], [1.71, 8.22, 8.96], [0.79, 5.53, 8.96], [3.27, 6.44, 10.3], [4.22, 9.14, 10.3], [0.0, 5.66, 10.67], [2.49, 8.36, 10.68], [1.53, 9.86, 11.4], [0.96, 7.16, 11.4], [2.5, 5.94, 12.17], [0.0, 8.64, 12.17], [4.23, 10.57, 12.52], [3.26, 7.87, 12.52], [0.77, 8.76, 13.93], [1.73, 6.06, 13.93], [2.5, 7.99, 14.28], [4.99, 10.69, 14.28], [4.03, 6.77, 15.06], [3.46, 9.47, 15.06], [0.0, 8.25, 15.83], [2.5, 5.55, 15.83], [1.73, 7.48, 16.18], [0.77, 10.18, 16.18], [3.26, 5.67, 17.59], [4.23, 8.37, 17.59], [4.99, 10.3, 17.94], [2.5, 7.6, 17.94], [1.53, 9.08, 18.71], [0.96, 6.38, 18.71], [2.5, 10.55, 19.48], [0.0, 7.86, 19.48], [4.23, 9.79, 19.84], [3.26, 7.09, 19.84], [0.77, 7.98, 21.24], [1.73, 10.68, 21.24], [2.5, 7.21, 21.6], [4.99, 9.91, 21.6], [4.0, 5.98, 22.32], [3.47, 8.72, 22.31], [0.0, 7.48, 22.99], [2.51, 10.21, 23.08], [1.72, 6.7, 23.41], [0.77, 9.44, 23.44], [3.27, 10.34, 24.83], [4.2, 7.61, 24.66], [0.03, 9.67, 25.19], [2.53, 6.86, 25.12], [1.54, 8.3, 25.9], [0.96, 5.63, 25.95], [2.55, 9.75, 26.72], [4.97, 7.17, 26.31], [4.29, 8.89, 26.87], [3.32, 6.54, 27.04], [3.69, 0.24, 46.71], [2.57, 2.04, 47.02], [4.96, 2.04, 46.96], [1.23, 2.04, 45.37], [2.39, 0.24, 45.16], [4.91, 0.24, 45.14], [3.98, 0.24, 43.25], [3.02, 2.04, 43.25], [0.52, 2.04, 43.38], [1.53, 2.04, 41.55], [2.56, 0.24, 41.55], [0.07, 0.24, 41.55], [4.02, 0.24, 39.76], [2.99, 2.04, 39.76], [0.49, 2.03, 39.76], [1.53, 2.04, 37.97], [2.56, 0.24, 37.98], [0.07, 0.24, 37.97], [4.02, 0.24, 36.19], [2.99, 2.04, 36.19], [0.49, 2.03, 36.19], [1.53, 2.04, 34.4], [2.56, 0.24, 34.4], [0.07, 0.24, 34.4], [3.99, 0.21, 32.62], [2.88, 2.02, 32.52], [0.38, 2.07, 32.72], [1.47, 2.05, 30.9], [2.55, 0.08, 30.85], [0.07, 0.46, 30.85], [3.79, 0.32, 29.16], [2.73, 2.06, 29.34], [0.18, 1.89, 28.7], [3.69, 3.84, 46.71], [2.57, 5.64, 47.02], [4.96, 5.64, 46.96], [1.23, 5.64, 45.37], [2.39, 3.84, 45.16], [4.91, 3.84, 45.14], [3.98, 3.84, 43.25], [3.02, 5.64, 43.25], [0.52, 5.64, 43.38], [1.53, 5.64, 41.55], [2.56, 3.84, 41.55], [0.07, 3.84, 41.55], [4.02, 3.84, 39.76], [2.99, 5.64, 39.76], [0.49, 5.63, 39.76], [1.53, 5.64, 37.97], [2.56, 3.84, 37.98], [0.07, 3.84, 37.97], [4.02, 3.84, 36.19], [2.99, 5.64, 36.19], [0.49, 5.63, 36.19], [1.53, 5.64, 34.4], [2.56, 3.84, 34.4], [0.07, 3.84, 34.4], [3.99, 3.88, 32.61], [3.05, 5.71, 32.81], [0.53, 5.55, 32.5], [1.21, 5.57, 30.49], [2.6, 4.04, 30.96], [0.11, 3.66, 30.74], [3.84, 3.73, 29.12], [2.08, 4.73, 28.63], [4.66, 5.73, 29.15], [3.69, 7.44, 46.71], [2.57, 9.24, 47.02], [4.96, 9.24, 46.96], [1.23, 9.24, 45.37], [2.39, 7.44, 45.16], [4.91, 7.44, 45.14], [3.98, 7.44, 43.25], [3.02, 9.24, 43.25], [0.52, 9.24, 43.38], [1.53, 9.24, 41.55], [2.56, 7.44, 41.55], [0.07, 7.44, 41.55], [4.02, 7.44, 39.76], [2.99, 9.24, 39.76], [0.49, 9.23, 39.76], [1.53, 9.24, 37.97], [2.56, 7.44, 37.98], [0.07, 7.44, 37.97], [4.02, 7.44, 36.19], [2.99, 9.24, 36.19], [0.49, 9.23, 36.19], [1.53, 9.24, 34.4], [2.56, 7.44, 34.4], [0.07, 7.44, 34.4], [4.04, 7.42, 32.68], [2.95, 9.14, 32.59], [0.47, 9.33, 32.58], [1.33, 9.2, 30.7], [2.37, 7.36, 30.3], [4.95, 7.47, 30.85], [3.82, 7.67, 28.94], [2.48, 9.42, 28.65], [4.94, 9.33, 29.28]], "relaxed_positions_A": [[0.75, 4.18, 6.74], [1.75, 1.48, 6.74], [2.33, 3.27, 7.17], [0.17, 0.57, 7.16], [4.03, 2.06, 7.71], [3.46, 4.76, 7.71], [4.95, 3.57, 8.52], [2.54, 0.88, 8.52], [1.71, 2.82, 8.96], [0.79, 0.13, 8.96], [3.27, 1.04, 10.3], [4.22, 3.74, 10.3], [0.0, 0.26, 10.67], [2.49, 2.96, 10.68], [1.53, 4.46, 11.4], [0.96, 1.76, 11.4], [2.5, 0.54, 12.17], [0.0, 3.24, 12.17], [4.23, 5.17, 12.52], [3.26, 2.47, 12.52], [0.77, 3.36, 13.93], [1.73, 0.66, 13.93], [2.5, 2.6, 14.28], [4.99, 5.3, 14.28], [4.03, 1.37, 15.06], [3.46, 4.07, 15.06], [0.0, 2.85, 15.83], [2.5, 0.15, 15.83], [1.73, 2.08, 16.18], [0.77, 4.78, 16.18], [3.26, 0.27, 17.59], [4.23, 2.97, 17.59], [4.99, 4.9, 17.94], [2.5, 2.2, 17.94], [1.53, 3.68, 18.71], [0.96, 0.98, 18.71], [2.5, 5.16, 19.48], [0.0, 2.46, 19.48], [4.23, 4.39, 19.84], [3.26, 1.69, 19.84], [0.77, 2.58, 21.24], [1.73, 5.28, 21.24], [2.5, 1.81, 21.6], [4.99, 4.51, 21.6], [4.04, 0.6, 22.36], [3.46, 3.28, 22.37], [0.01, 2.06, 23.15], [2.49, 4.74, 23.13], [1.74, 1.31, 23.54], [0.75, 4.0, 23.5], [3.25, 4.94, 24.88], [4.23, 2.19, 24.92], [4.93, 4.09, 25.26], [2.52, 1.44, 25.33], [1.53, 2.94, 26.12], [1.05, 0.24, 26.14], [2.39, 4.59, 26.85], [0.07, 1.8, 26.9], [4.1, 3.65, 27.12], [3.46, 0.69, 27.16], [0.75, 9.58, 6.74], [1.75, 6.88, 6.74], [2.33, 8.67, 7.17], [0.17, 5.97, 7.16], [4.03, 7.46, 7.71], [3.46, 10.16, 7.71], [4.95, 8.97, 8.52], [2.54, 6.28, 8.52], [1.71, 8.22, 8.96], [0.79, 5.53, 8.96], [3.27, 6.44, 10.3], [4.22, 9.14, 10.3], [0.0, 5.66, 10.67], [2.49, 8.36, 10.68], [1.53, 9.86, 11.4], [0.96, 7.16, 11.4], [2.5, 5.94, 12.17], [0.0, 8.64, 12.17], [4.23, 10.57, 12.52], [3.26, 7.87, 12.52], [0.77, 8.76, 13.93], [1.73, 6.06, 13.93], [2.5, 7.99, 14.28], [4.99, 10.69, 14.28], [4.03, 6.77, 15.06], [3.46, 9.47, 15.06], [0.0, 8.25, 15.83], [2.5, 5.55, 15.83], [1.73, 7.48, 16.18], [0.77, 10.18, 16.18], [3.26, 5.67, 17.59], [4.23, 8.37, 17.59], [4.99, 10.3, 17.94], [2.5, 7.6, 17.94], [1.53, 9.08, 18.71], [0.96, 6.38, 18.71], [2.5, 10.55, 19.48], [0.0, 7.86, 19.48], [4.23, 9.79, 19.84], [3.26, 7.09, 19.84], [0.77, 7.98, 21.24], [1.73, 10.68, 21.24], [2.5, 7.21, 21.6], [4.99, 9.91, 21.6], [4.02, 5.98, 22.33], [3.45, 8.71, 22.32], [-0.0, 7.48, 23.03], [2.51, 10.18, 23.14], [1.7, 6.7, 23.44], [0.77, 9.43, 23.48], [3.29, 10.3, 24.86], [4.17, 7.57, 24.69], [0.05, 9.66, 25.26], [2.46, 6.83, 25.16], [1.53, 8.31, 25.94], [0.95, 5.62, 25.97], [2.55, 9.73, 26.81], [4.92, 7.14, 26.37], [4.27, 8.83, 26.96], [3.3, 6.51, 27.13], [3.69, 0.24, 46.76], [2.57, 2.04, 47.06], [4.97, 2.04, 47.01], [1.23, 2.04, 45.42], [2.39, 0.24, 45.2], [4.92, 0.24, 45.19], [3.98, 0.24, 43.29], [3.02, 2.04, 43.3], [0.52, 2.04, 43.42], [1.53, 2.04, 41.6], [2.56, 0.24, 41.6], [0.07, 0.24, 41.59], [4.02, 0.23, 39.81], [2.99, 2.03, 39.81], [0.49, 2.03, 39.81], [1.53, 2.04, 38.02], [2.56, 0.24, 38.02], [0.07, 0.24, 38.02], [4.02, 0.23, 36.24], [2.99, 2.03, 36.24], [0.49, 2.03, 36.24], [1.53, 2.04, 34.45], [2.56, 0.24, 34.45], [0.07, 0.24, 34.45], [3.99, 0.2, 32.68], [2.9, 2.02, 32.57], [0.39, 2.06, 32.76], [1.48, 2.04, 30.95], [2.54, 0.09, 30.92], [0.06, 0.43, 30.9], [3.79, 0.3, 29.24], [2.73, 2.05, 29.38], [0.19, 1.89, 28.8], [3.69, 3.84, 46.76], [2.57, 5.64, 47.06], [4.97, 5.64, 47.01], [1.23, 5.64, 45.42], [2.39, 3.84, 45.2], [4.92, 3.84, 45.19], [3.98, 3.84, 43.29], [3.02, 5.64, 43.3], [0.52, 5.64, 43.42], [1.53, 5.64, 41.6], [2.56, 3.84, 41.6], [0.07, 3.84, 41.59], [4.02, 3.83, 39.81], [2.99, 5.63, 39.81], [0.49, 5.63, 39.81], [1.53, 5.64, 38.02], [2.56, 3.84, 38.02], [0.07, 3.84, 38.02], [4.02, 3.83, 36.24], [2.99, 5.63, 36.24], [0.49, 5.63, 36.24], [1.53, 5.64, 34.45], [2.56, 3.84, 34.45], [0.07, 3.84, 34.45], [3.99, 3.87, 32.67], [3.03, 5.7, 32.82], [0.52, 5.55, 32.55], [1.21, 5.57, 30.57], [2.59, 4.02, 31.02], [0.11, 3.66, 30.8], [3.85, 3.72, 29.19], [2.07, 4.73, 28.7], [4.67, 5.71, 29.21], [3.69, 7.44, 46.76], [2.57, 9.24, 47.06], [4.97, 9.24, 47.01], [1.23, 9.24, 45.42], [2.39, 7.44, 45.2], [4.92, 7.44, 45.19], [3.98, 7.44, 43.29], [3.02, 9.24, 43.3], [0.52, 9.24, 43.42], [1.53, 9.24, 41.6], [2.56, 7.44, 41.6], [0.07, 7.44, 41.59], [4.02, 7.43, 39.81], [2.99, 9.23, 39.81], [0.49, 9.23, 39.81], [1.53, 9.24, 38.02], [2.56, 7.44, 38.02], [0.07, 7.44, 38.02], [4.02, 7.43, 36.24], [2.99, 9.23, 36.24], [0.49, 9.23, 36.24], [1.53, 9.24, 34.45], [2.56, 7.44, 34.45], [0.07, 7.44, 34.45], [4.03, 7.41, 32.73], [2.95, 9.13, 32.63], [0.46, 9.31, 32.63], [1.33, 9.2, 30.75], [2.37, 7.34, 30.36], [4.95, 7.47, 30.89], [3.83, 7.64, 29.01], [2.48, 9.41, 28.76], [4.95, 9.32, 29.3]], "largest_force_eV_per_A": 0.051}, "notes_on_the_results": {"warnings": ["The joined cell has rearranged, moving an atom of O in HfO₂ by 1.4 Å, and another search could end elsewhere."]}, "run_times": ["structure search with the learned potential PET-MAD and D3 (219 atoms): 487 s on 16 vCPUs (AMD EPYC).", "r²SCAN+rVV10 potentials and edges of a bulk crystal in our DFT code, 2 runs (6 to 10 atoms): 4 to 8 s each on 16 vCPUs (AMD EPYC).", "HSE06 band edges of a bulk crystal in our DFT code, 2 runs (6 to 10 atoms): 7 to 16 s each on 16 vCPUs (AMD EPYC).", "r²SCAN+rVV10 relaxation of a slab in our DFT code (219 atoms): 1,427 s on 60 vCPUs (Intel Xeon).", "r²SCAN+rVV10 single point of a slab in our DFT code (219 atoms): 676 s on 60 vCPUs (Intel Xeon).", "r²SCAN+rVV10 relaxation of a slab in our DFT code, 2 runs (99 to 120 atoms): 262 to 684 s each on 16 vCPUs (Intel Xeon).", "r²SCAN+rVV10 single point of a slab in our DFT code, 2 runs (99 to 120 atoms): 59 to 202 s each on 16 vCPUs (Intel Xeon)."]}